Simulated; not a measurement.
{"property": "segregation of a dopant, solute or vacancy to a planar fault", "host": "IrAl", "host_structure": "B2", "fault": "antiphase boundary on (1 1 0), with a shift of 1/2[1 -1 1]", "guest": "Ta on a site of Al", "series": ["Guests on sites of Al at the antiphase boundary on (1 1 0), with a shift of 1/2[1 -1 1] in B2 IrAl"], "definition": "A segregation energy is that of the cell with the guest at a site, less that with it at the reference, 11.7 Å from the fault's middle. A negative one means that the fault binds the guest. As the clean fault relaxed, its two sides moved 0.7 Å sideways from the ideal structure's.", "method": "r²SCAN, with plane waves and PAW, in a fixed periodic cell of 132 sites, in which the faults lie 23 Å apart and the guest 8.5 Å from its images. The learned potential PET-MAD, which knows no charge, relaxed 15 starts, with the guest or its neighbours pushed off each site. r²SCAN relaxed every atom, from each ideal site, keeping each start's symmetry. The plane waves faded out smoothly about a cutoff of 570 eV, with Gaussian smearing of 0.2 eV, and energies are taken to zero width. It was relaxed on 3×3×1 k-points, and its energy is on 9×8×2. The DFT code's search for lower electronic states ran on each final structure, on the coarser mesh, and included magnetic ones. PBEsol and RPBE repeated the main sites as single points on r²SCAN's structures, at 330 and 330 eV. The structures were scaled by 0.999 for PBEsol and 1.013 for RPBE, which brings the pure host to that functional's own volume. There is no spin–orbit coupling, and no vibration or temperature. Neighbours are listed out to 3.16 Å, or to 1.22 times the nearest one's distance if that is more.", "known_errors": "These segregation energies haven't been checked against measurements. Wider or longer cells, or denser k-meshes, moved the energies of ten substitutional solutes in nonmagnetic elemental metals by 0.005 eV (5%) on average, and at most by 0.02. Larger cells weren't tried in compounds. A search with three times the starts and no symmetry changed one of 13 cases drawn at random, none of them an interstitial, by over 0.01 eV. That was Ni in TiN, by 0.06, which can leave its site in several directions. A metal's expansion is an estimate, corrected by the finer mesh's stress and a guessed stiffness, and can differ by 0.05 Å from its relaxed structure's.", "doubts": ["Some of these results are doubtful; see the notes after them."], "segregation_energy_on_the_site_nearest_the_fault's_middle_eV": {"r2SCAN": -1.232, "PBEsol": -1.105, "RPBE": -1.032}, "agreement": "The methods agree on the sign. They span 0.2, or 18% of their mean size.", "sites": [{"height_ang": 1.06, "segregation_energy_eV": {"r2SCAN": -1.232, "PBEsol": -1.105, "RPBE": -1.032}, "r2SCAN": {"without_the_guest": {"neighbours_ang": "1 Ir at 2.554, 2 Ir at 2.563, 2 Ir at 2.625, 2 Ir at 2.670, 2 Al at 2.826, 1 Al at 2.950, 2 Al at 2.994, 1 Al at 3.061", "bader_charge_e": 2.23}, "neighbours_ang": "1 Ir at 2.566, 2 Ir at 2.572, 2 Ir at 2.657, 2 Ir at 2.707, 2 Al at 2.886, 1 Al at 3.017, 2 Al at 3.023, 1 Al at 3.085", "move_off_the_site_ang": 0.03, "bader_charge_e": 1.66, "segregation_on_the_coarser_mesh_eV": -1.282}}, {"height_ang": 3.19, "segregation_energy_eV": {"r2SCAN": -0.915, "PBEsol": -0.834, "RPBE": -0.783}, "r2SCAN": {"without_the_guest": {"neighbours_ang": "2 Ir at 2.535, 2 Ir at 2.590, 2 Ir at 2.597, 2 Ir at 2.641, 1 Al at 2.950, 2 Al at 2.994, 1 Al at 2.999, 1 Al at 3.018, 1 Al at 3.061", "bader_charge_e": 2.32}, "neighbours_ang": "2 Ir at 2.568, 3 Ir at 2.621, 1 Ir at 2.625, 2 Ir at 2.698, 1 Al at 2.988, 2 Al at 3.024, 1 Al at 3.043, 1 Al at 3.064, 1 Al at 3.074", "move_off_the_site_ang": 0.03, "bader_charge_e": 1.73, "segregation_on_the_coarser_mesh_eV": -0.955}}, {"height_ang": 5.33, "segregation_energy_eV": {"r2SCAN": -0.354}, "r2SCAN": {"without_the_guest": {"neighbours_ang": "2 Ir at 2.547, 4 Ir at 2.593, 2 Ir at 2.616, 3 Al at 2.993, 1 Al at 2.999, 1 Al at 3.005, 1 Al at 3.018", "bader_charge_e": 2.33}, "neighbours_ang": "2 Ir at 2.581, 4 Ir at 2.621, 2 Ir at 2.657, 2 Al at 3.024, 1 Al at 3.030, 1 Al at 3.035, 2 Al at 3.050", "move_off_the_site_ang": 0.01, "bader_charge_e": 1.74, "segregation_on_the_coarser_mesh_eV": -0.381}}, {"height_ang": 9.57, "segregation_energy_eV": {"r2SCAN": -0.03}, "r2SCAN": {"without_the_guest": {"neighbours_ang": "2 Ir at 2.579, 6 Ir at 2.593, 4 Al at 2.994, 2 Al at 3.000", "bader_charge_e": 2.33}, "neighbours_ang": "2 Ir at 2.615, 4 Ir at 2.622, 2 Ir at 2.631, 4 Al at 3.028, 2 Al at 3.038", "move_off_the_site_ang": 0.0, "bader_charge_e": 1.72, "segregation_on_the_coarser_mesh_eV": -0.03}}, {"height_ang": 11.69, "role": "the reference", "stands_at_eV": 0.0, "r2SCAN": {"without_the_guest": {"neighbours_ang": "4 Ir at 2.588, 4 Ir at 2.593, 4 Al at 2.993, 2 Al at 2.998", "bader_charge_e": 2.33}, "neighbours_ang": "8 Ir at 2.623, 4 Al at 3.028, 2 Al at 3.037", "move_off_the_site_ang": 0.0, "bader_charge_e": 1.72}}], "relaxation_volume_at_the_reference_from_the_cell's_pressure_r2SCAN_ang3": 8.2, "clean_fault_r2SCAN": {"energy_mJ_per_m2": 576, "expansion_along_the_normal_ang": 0.19, "volume_for_each_site_ang3": 13.52}, "perfect_crystal_r2SCAN": {"space_group": "Pm-3m (221)", "unstrained_cell_to_which_the_indices_refer": {"a_ang": 2.994, "b_ang": 2.994, "c_ang": 2.994, "alpha": 90.0, "beta": 90.0, "gamma": 90.0}, "bulk_modulus_at_fixed_shape_and_sites_GPa": 250}, "structures_r2SCAN": {"about": "The atoms are those nearest the guest, in Å from it, with z along the fault's normal.", "cell_ang": [[0.0, 8.467, 0.0], [-8.981, 0.0, 0.0], [-1.497, 0.723, 23.471]], "at_a_height_of_1.06_ang": ["Ta 0.000 0.000 0.000", "Ir -0.003 1.145 -2.297", "Ir -1.516 -2.074 0.123", "Ir 1.520 -2.073 0.120", "Ir -1.512 2.180 0.114", "Ir 1.515 2.179 0.115", "Ir -1.505 -0.043 2.249", "Ir 1.507 -0.043 2.249", "Al 1.537 -0.957 -2.246", "Al -1.540 -0.958 -2.246", "Al 0.001 2.089 2.176", "Al -3.022 0.027 0.013", "Al 3.024 0.027 0.013", "Al 0.002 -2.183 2.180", "Ir -0.002 -3.085 -2.285", "Ir 2.994 1.149 -2.283", "Ir -2.996 1.149 -2.284", "Al 0.001 -4.217 0.014", "Al -3.003 2.073 2.172", "Al 3.004 2.073 2.173", "Al 1.505 3.310 -2.197", "Al -1.507 3.311 -2.197", "Al 3.005 -2.167 2.177", "Al -3.003 -2.168 2.178", "Al 0.001 -0.064 4.310", "Ir -0.002 -0.857 -4.407", "Al 1.510 1.258 -4.339", "Al -1.513 1.258 -4.341"], "at_the_reference": ["Ta 0.000 0.000 0.000", "Ir 1.519 -2.137 0.002", "Ir 1.518 2.137 -0.001", "Ir -1.518 -2.137 0.001", "Ir -1.519 2.137 -0.002", "Ir -1.517 -0.005 2.142", "Ir 1.517 0.005 -2.142", "Ir 1.516 -0.005 2.142", "Ir -1.516 0.005 -2.142", "Al 3.026 0.000 0.000", "Al -3.026 0.000 0.000", "Al 0.001 -2.135 -2.150", "Al -0.001 2.135 2.150", "Al -0.001 -2.145 2.151", "Al 0.001 2.145 -2.151", "Al 0.000 4.234 0.000", "Al 3.003 2.118 2.138", "Al -3.003 -2.118 -2.138", "Al 3.005 -2.118 -2.138", "Al -3.005 2.118 2.138", "Al 3.003 -2.127 2.139", "Al -3.003 2.127 -2.139", "Al 3.005 2.128 -2.139", "Al -3.005 -2.128 2.139", "Al -0.001 -0.011 4.270", "Al 0.001 0.011 -4.270"]}, "notes_on_the_results": {"doubts": ["The two farthest sites differ by 0.030 eV, or 2% of the largest energy near the fault, so the reference is that uncertain."]}, "run_times": ["r²SCAN relaxation of the perfect crystal, in the DFT code (2 atoms): 17 s on 8 vCPUs (AMD EPYC).", "a search of a boundary's structures on the learned potential PET-MAD (22 atoms): 32 s on 16 vCPUs (AMD EPYC).", "r²SCAN relaxation of a fault, with single points of it and of the perfect crystal, in the DFT code (22 atoms): 722 s on 16 vCPUs (AMD EPYC).", "a search of a guest's sites and forms on the learned potential PET-MAD (132 atoms): 51 s on 16 vCPUs (AMD EPYC).", "r²SCAN runs of the wide cell without a guest, in the DFT code, 2 runs (132 atoms): 361 to 1,190 s each on 16 vCPUs (Intel Xeon).", "r²SCAN relaxation and single point of a guest at one site, in the DFT code, 4 runs (132 atoms): 883 to 2,632 s each on 32 vCPUs (AMD EPYC, Intel Xeon).", "r²SCAN relaxation and single point of a guest at one site, in the DFT code (132 atoms): 1,384 s on 16 vCPUs (AMD EPYC).", "PBEsol search for the perfect crystal's volume, in the DFT code (2 atoms): 5 s on 8 vCPUs (AMD EPYC).", "PBEsol single points on r²SCAN's structures, in the DFT code, 3 runs (132 atoms): 507 to 1,010 s each on 16 vCPUs (AMD EPYC, Intel Xeon 6975P-C, Intel Xeon Platinum 8488C).", "RPBE search for the perfect crystal's volume, in the DFT code (2 atoms): 6 s on 8 vCPUs (AMD EPYC).", "RPBE single points on r²SCAN's structures, in the DFT code, 3 runs (132 atoms): 327 to 1,005 s each on 16 vCPUs (AMD EPYC, Intel Xeon)."]}